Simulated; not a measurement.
{"formula": "Zr2AlSe", "space_group": "Cmcm", "property": "Bader charges", "method": {"name": "r²SCAN, with Bader's analysis of the density", "program": "our DFT code", "known_error": "In our tests on over 100 crystals, our DFT code's and VASP's mean charges of an element differed by 0.01 e in the median, and by about 0.3 e at most, in perchlorates, where our DFT code's match a calculation with all the electrons."}, "notes": ["Sites are numbered by element in the order of the structure's list, and are given only where an element's atoms differ by 0.05 e or more.", "A Bader charge is not an oxidation state: in a salt it's usually smaller, and in an alloy it also counts how the atoms share the space.", "Our own script averages the atoms' charges, and gives any maximum of the density on a bond between two like atoms of a non-metal or metalloid to those atoms.", "Electrons between the atoms, as in an electride, count as an atom's unless the density has a maximum there."], "values": {"mean_charges_e": {"Zr": 1.17, "Al": -0.99, "Se": -1.34}, "charges_of_unlike_sites_e": {"Zr1": 1.09, "Zr2": 1.24}, "mean_basin_volumes_Å3": {"Zr": 17.1, "Al": 20.2, "Se": 25.9}}, "structure": {"cell": {"a": 3.741, "b": 22.08, "c": 3.887}, "sites": [["Zr", "4c", 0, 0.0716, 0.25], ["Zr", "4c", 0, 0.3358, 0.25], ["Al", "4c", 0, 0.4629, 0.25], ["Se", "4c", 0, 0.1979, 0.25]], "relaxed_in": "r²SCAN", "starting_structure": "a guess, made by putting other elements into another crystal's structure, and relaxing or resizing it with learned potentials"}, "ground_state": {"method": "r²SCAN", "program": "our DFT code", "energy_above_hull_meV_per_atom": 17, "magnetic_order": "none"}, "run_times": {"this_property": ["Our DFT code, r²SCAN single point with Bader charges (8 atoms, 640 k-points): 50 s on 4 vCPUs (AMD EPYC)."]}}